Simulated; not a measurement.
{"formula": "Gd3Os2O10", "space_group": "P-1", "property": "magnetic ground state among collinear orders", "method": {"name": "r²SCAN", "program": "dft", "known_error": "On compounds whose moments are Gd's in our tests, it told rightly whether a magnet has a net moment or is an antiferromagnet in 74 of 88, and gave a net moment to 14 of the 68 antiferromagnets. Its competing phases and elements may have used any of our builds. Put on one zero, their energies agreed within 0.13 meV per atom in nine of ten, but about one magnetic run in fifty ended in another state."}, "notes": ["The moments are spins alone, and a site's is that within a sphere whose radius is about 0.4 of its atom's shortest bond. That holds only a third to three quarters of a 4d or 5d ion's spin.", "A label such as Gd1 counts that element's sites, in the structure's order.", "The values with spin–orbit coupling rest on a further run, with no atom moved and the spins started along c. All the others leave it out.", "Without a U, r²SCAN can turn an insulating oxide or halide with moments into a metal.", "The magnetic orders were compared without spin–orbit coupling, which is strong on Os, and can change which is lowest.", "r²SCAN can give a metal moments that are too large, or that the real one lacks, and can choose the wrong order."], "caution": "Some of these results are doubtful; see the notes after them.", "values": {"magnetic_order": "antiferromagnetic", "kind_of_order_is_decided_in_this_method": false, "net_moment_μB_per_formula_unit": 0.0, "site_moments_μB": {"Gd1": [6.89, -6.89], "Gd2": [6.86, -6.86], "Os": [0.5, -0.5], "O5": [0.03, -0.03], "O1": [0.09, -0.09], "O4": [0.08, -0.08]}, "with_spin_orbit": {"sizes_of_spin_moments_μB": {"Gd": 6.84, "Os": 0.47}}, "without_it_on_the_same_k_points": {"sizes_of_spin_moments_μB": {"Gd": 6.87, "Os": 0.5}}, "list_of_orders": [{"order": "spins opposed in all of the Os–Os pairs at 6.84 Å, none of the Gd–Gd pairs at 3.77 Å, none at 3.82 Å, none at 3.92 Å and half at 3.94 Å (0.4 μB on only half of the Os)", "energy_meV_per_magnetic_atom": -0.2}, {"order": "parallel spins (0.2 μB on Os)", "energy_meV_per_magnetic_atom": 0}, {"order": "spins opposed in none of the Os–Os pairs at 6.84 Å, none of the Gd–Gd pairs at 3.77 Å, none at 3.82 Å, none at 3.92 Å and all at 3.94 Å (0.4 μB on only half of the Os)", "energy_meV_per_magnetic_atom": 0.3}, {"order": "spins opposed in all of the Os–Os pairs at 2.39 Å, none at 5.26 Å, none at 5.51 Å, 2/3 at 5.56 Å, all at 6.84 Å, none of the Gd–Gd pairs at 3.77 Å, all at 3.82 Å, none at 3.92 Å and half at 3.94 Å", "energy_meV_per_magnetic_atom": 1.1}, {"order": "the ground state's order (spins opposed in all of the Os–Os pairs at 2.39 Å, half at 5.26 Å, all at 5.51 Å, 1/3 at 5.56 Å, all at 6.84 Å, none of the Gd–Gd pairs at 3.77 Å, half at 3.82 Å, all at 3.92 Å and half at 3.94 Å)", "energy_meV_per_magnetic_atom": 3.3}]}, "structure": {"cell": {"a": 5.364, "b": 5.368, "c": 7.062, "alpha": 72.32, "beta": 71.58, "gamma": 89.02}, "sites": [["Gd", "1a", 0, 0, 0], ["Gd", "2i", 0.2571, 0.7504, 0.518], ["Os", "2i", 0.3631, 0.3679, 0.1736], ["O", "2i", 0.075, 0.571, 0.1864], ["O", "2i", 0.1087, 0.0629, 0.2846], ["O", "2i", 0.3104, 0.3517, 0.4632], ["O", "2i", 0.3755, 0.8691, 0.7719], ["O", "2i", 0.3903, 0.3134, 0.9063]], "relaxed_in": "r²SCAN", "starting_structure": "a guess, made by putting other elements into another crystal's structure, and relaxing or resizing it with learned potentials"}, "ground_state": {"method": "r²SCAN", "program": "dft", "energy_above_hull_meV_per_atom": 18}, "notes_on_the_results": {"notes": ["By their coarse meshes of k-points, the list's energies can be several meV off.", "The crystal's relaxation began in space group C2/m with 15 atoms in the primitive cell, and didn't keep that symmetry.", "The magnetic order is undecided, since the lowest states are too close to rank with confidence. One of them has a net moment of 22.0 μB per formula unit, and the values are for another. Os spins are opposed in all of the Os–Os pairs at 2.42 Å. Gd spins are parallel out to 3.72 Å, and opposed in all of the Gd2–Gd2 pairs at 3.82 Å and in all of the Gd1–Gd2 pairs at 3.88 Å.", "This is the lowest state found from 28 collinear starts. The list's distances and energies, per Gd or Os atom, are from rougher runs with fewer k-points, on the structure to which parallel spins first relaxed. With the two compared states relaxed and with the full k-points, this state lies 1.0 meV per Gd or Os atom below parallel spins. The order that is lowest in the list has no final run to set against this one, so the pattern of the opposed spins is in doubt. The list leaves out further states, from +0.5 up.", "Parallel spins gain 13.0 meV per Gd or Os atom by a distortion that changes the crystal's symmetry, to which an opposed order led, and the comparison allows for that.", "The ground state's Fermi level lies about 0.3 eV below a gap of about 0.3 eV, with 2 holes between them for every 30 atoms."]}}